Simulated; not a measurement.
{"film": "amorphous In–Ga–Zn oxide (In:Ga:Zn = 1:1:4)", "defect": "an oxygen vacancy", "series": "Oxygen vacancies in amorphous In–Ga–Zn oxide (In:Ga:Zn = 1:1:4), from site to site", "method": "Plane-wave PAW DFT in our DFT code, at the one k-point (¼, ¼, ¼) and at the film's own fixed lattice. r²SCAN found the structures, with the middle of a smooth cutoff at 330 eV in the searches and then at 540 eV. HSE06, DD-PBE0 and HISS are single points at those structures, at 510 eV. DD-PBE0 has 1/ε∞ = 0.272 of exact exchange, by the film's calculated ε∞, and HISS is a double range-separated hybrid. An even number of electrons was relaxed without spin, and then tested for a lower magnetic state in r²SCAN, but in the hybrids only at saddles with a narrow gap. \"HSE06, relaxed\" is no single point, but has each structure converged again in HSE06. At each charge DFT relaxed starting structures about the site, and for a full shell that stayed there a learned potential proposed more. The lowest form at the site was taken, which needn't be the lowest in the cell. Where hops were searched, it then settled, step by step, into any lower minimum that it reaches with its electrons kept, either over less than 0.2 eV or, if that minimum is no hop away, by a way no higher than its lowest hop. Values are for the settled form unless they say otherwise. A vacancy lies at that O site of the perfect film which is left over when all O are matched to those by the least movement, so it can move while trapped electrons stay on some of the same metals. An ionised one often settles at another site, and its main level then includes that move. Annealing, which wasn't done, would let an ionised one find lower sites and the glass close up further about it, and so raise its levels. A hop moves an O or H by over 1.5 Å to another site, or changes what an H is bonded to. It keeps any trapped electrons at every minimum and saddle on its way, and in r²SCAN has a barrier back of at least 0.15 eV. Its barrier is r²SCAN's highest saddle over the start, with no zero-point energy or correction for images. Where it has several, those within 0.1 eV of that one were tested too, and some lower ones, as where its prefactor is large. Its rate adds the waiting time over any of them that lengthens the wait by a quarter or more in some method. An untested one may still be the slowest. A rate is along that one way, and counts no time in any minimum but the start. A hop's end may fall further. A single hop may be undone, so these aren't the activation energies of diffusion. Climbing-image nudged elastic bands (NEBs) ran towards the likeliest neighbouring minima. A saddle was sought at each hump, and any that converged was relaxed down both sides, until saddles, or NEBs with no hump, joined the two ends, or a few rounds had run. The lowest hops found are given, with each sort of end in turn. Rates are from harmonic transition-state theory with quantum modes and no thermal expansion, times Skodje and Truhlar's tunnelling factor for a parabolic barrier. A prefactor is one saddle's rate divided by exp(−barrier/kT), so it includes the zero-point energy, which the barrier leaves out. Every method's rate has r²SCAN's prefactor, in which any other mode within 15 cm⁻¹ of zero counts as 15. The modes are the whole cell's, at the lower cutoff. Structures and charges are r²SCAN's. In, Ga and Zn count as bonded to O within 2.65, 2.35 and 2.5 Å, and to H within 2.45, 2.2 and 2.25. A bond to O is broken or made if it passes that by 0.15 Å on both sides. Coordinates are in Å from the O, the vacant site, the H or the middle of two H.", "film's_making": "The film is modelled by 6 cubic, periodic and stoichiometric cells of 156 atoms, with no surface and no hydrogen of their own. A learned potential cooled each from a melt, at 10 K/ps from 1,900 to 700 K, at no pressure. 2 more of this film's cells were dropped for beginning to crystallise. r²SCAN relaxed the cells to zero pressure, though a cube keeps a shear stress of about 1 GPa, and aged them: it put a vacancy (neutral, and +2) or a proton at each O, or a hydride beside each metal atom, relaxed, undid that and relaxed again, and kept any form that was over 0.04 eV lower with no O–O or metal–metal bond. A wider search can still find lower ones. A sputtered or ALD film isn't made so, and its structure may differ.", "known_errors": "At 34 sites r²SCAN's search was repeated with twice the effort and another seed. Of their 50 lowest barriers, 37 stayed within 0.05 eV. The rest moved by a median of 24%, and three several-fold, mostly as the defect began in another form. At the full cutoff and with opposite finite differences, 12 hops' r²SCAN prefactors moved by 0.08 of a decade (root mean square; 20%), but the harmonic approximation itself wasn't tested. Converged again in cells eight times as large, in r²SCAN at the lower cutoff, 61 barriers moved by 0.10 eV (root mean square; 12% of their mean), and most where the defect rearranges the film widely. Nine more had saddles whose filled level lay over r²SCAN's conduction edge or within 0.3 eV of it, and at least four of those ionised. Even with their electrons kept at the defect, the nine fell by 25% on average (17% in HSE06 at those structures), and two by over 75%. At the same structures, 31 r²SCAN barriers differed in VASP by 0.05 eV (root mean square; 6%). Against the RPA at the same structures, 36 barriers of defects with H were on average 12% lower in r²SCAN, and 7 to 8% in HSE06 and DD-PBE0, while HISS's scattered by 12%. For 24 of bare vacancies, the root mean square difference was 5% in HSE06 and DD-PBE0, 10% in r²SCAN and 14% in HISS. ", "lab_check": "We found no measured barrier or rate that is known to be this defect's, so these values are unchecked. Models of films' anneals and transistors' drift that were built on like calculations have missed their tests against measurements.", "cell": {"atoms": "In12 Ga12 Zn48 O84", "side_Å": 12.43, "film's_density_g/cm³": 5.7}, "site": "cell 2, site 98 (InGaZn2), an O that was chosen at random, apart from its cell's others", "charges": [{"charge": "+2", "start": {"vacant_O_site_in_the_perfect_film": {"its_metals_(and_how_many_O_each_has)": "Ga at 1.84 Å (5 O), Zn at 1.94 Å (4 O), In at 2.26 Å (5 O), Zn at 2.38 Å (5 O)", "Bader_charge_e": -1.29, "electron's_potential_energy_over_the_mean_at_O_eV": 0.02}}, "search": "13 relaxations at neighbouring places, 51 NEBs and 45 saddles", "hops": [{"hop": "the vacancy moves", "saddles_on_the_way": 1, "film's_change": {"furthest_move": "O by 1.96 Å", "move_over_0.5_Å": "3 O", "bonds_broken": "1 Ga–O and 1 Zn–O", "bonds_made": "1 Ga–O and 1 Zn–O"}, "saddle": {"its_unstable_mode_moves_most": "O", "moving_O's_metals": "Ga at 1.76 Å (4 O), Zn at 1.82 Å (4 O)", "atoms_within_3.5_Å_of_the_moving_O_xyz": "O 0.00 0.00 0.00; Ga 1.55 -0.40 -0.74; Zn -1.24 1.33 0.12; O 2.55 0.00 0.89; Ga -1.44 -1.45 1.81; O -2.60 -0.35 0.85; Ga 1.26 -0.32 2.44; O -0.20 -2.56 1.14; O -0.55 -0.18 2.84; O 1.64 -2.20 -1.08; Zn -0.26 -2.98 -0.74; O -0.39 2.79 1.26; O -2.07 -2.18 -1.36; O 2.42 0.16 -2.30; Zn -1.69 -0.98 -2.83", "imaginary_wavenumber_cm⁻¹": 124}, "end": {"metals_about_the_emptied_site": "Ga2Zn2"}, "end_over_the_start_eV": {"r²SCAN": -0.06, "HSE06": -0.06, "DD-PBE0": -0.05, "HISS": -0.02, "HSE06, relaxed": -0.04}, "barrier_eV": {"r²SCAN": 0.51, "HSE06": 0.54, "DD-PBE0": 0.55, "HISS": 0.59, "HSE06, relaxed": 0.55}, "barrier's_range_across_methods": {"eV": 0.07, "percent_of_their_mean": 13}, "zero-point_change_eV": -0.01, "rates": {"100 °C": {"prefactor_THz": 2.5, "log10_of_the_rate_per_second": {"r²SCAN": 5.5, "HSE06": 5.1, "DD-PBE0": 5.0, "HISS": 4.5, "HSE06, relaxed": 5.0}, "range_in_decades": 1.0}, "250 °C": {"prefactor_THz": 2.5, "log10_of_the_rate_per_second": {"r²SCAN": 7.5, "HSE06": 7.2, "DD-PBE0": 7.1, "HISS": 6.7, "HSE06, relaxed": 7.1}, "range_in_decades": 0.7}, "400 °C": {"prefactor_THz": 2.5, "log10_of_the_rate_per_second": {"r²SCAN": 8.6, "HSE06": 8.4, "DD-PBE0": 8.3, "HISS": 8.0, "HSE06, relaxed": 8.3}, "range_in_decades": 0.6}}}, {"hop": "the vacancy moves", "saddles_on_the_way": 2, "at_the_highest": "a rearrangement on the way", "film's_change": {"furthest_move": "O by 2.53 Å", "move_over_0.5_Å": "14 O, 8 Zn, 3 Ga and 1 In", "bonds_broken": "1 In–O and 9 Zn–O", "bonds_made": "1 In–O, 1 Ga–O and 8 Zn–O"}, "saddle": {"its_unstable_mode_moves_most": "O", "moving_O's_metals": "Ga at 1.84 Å (5 O), In at 2.11 Å (5 O), Zn at 2.20 Å (4 O)", "atoms_within_3.5_Å_of_the_moving_O_xyz": "O 0.00 0.00 0.00; Ga 0.09 -1.42 1.18; In -0.62 0.23 -2.01; Zn 2.02 0.55 0.70; O -0.12 -0.14 2.67; Zn -2.06 0.71 1.71; O 1.99 -1.39 1.37; O 0.16 -2.93 -0.02; O -0.83 2.23 -1.77; O 1.46 2.37 1.03; O -1.13 -1.79 -2.41; Zn 0.57 1.79 2.65; O -2.92 0.23 -1.71", "imaginary_wavenumber_cm⁻¹": 103}, "end": {"metals_about_the_emptied_site": "InZn3"}, "end_over_the_start_eV": {"r²SCAN": 0.13, "HSE06": 0.08, "DD-PBE0": 0.07, "HISS": 0.03, "HSE06, relaxed": 0.1}, "barrier_eV": {"r²SCAN": 0.85, "HSE06": 0.88, "DD-PBE0": 0.89, "HISS": 0.97, "HSE06, relaxed": 0.89}, "barrier's_range_across_methods": {"eV": 0.11, "percent_of_their_mean": 13}, "zero-point_change_eV": -0.01, "rates": {"100 °C": {"prefactor_THz": 0.68, "log10_of_the_rate_per_second": {"r²SCAN": 0.3, "HSE06": 0.0, "DD-PBE0": -0.1, "HISS": -1.2, "HSE06, relaxed": -0.2}, "range_in_decades": 1.5}, "250 °C": {"prefactor_THz": 0.66, "log10_of_the_rate_per_second": {"r²SCAN": 3.6, "HSE06": 3.4, "DD-PBE0": 3.3, "HISS": 2.5, "HSE06, relaxed": 3.2}, "range_in_decades": 1.1}, "400 °C": {"prefactor_THz": 0.65, "log10_of_the_rate_per_second": {"r²SCAN": 5.4, "HSE06": 5.3, "DD-PBE0": 5.2, "HISS": 4.6, "HSE06, relaxed": 5.1}, "range_in_decades": 0.8}}}, {"hop": "the vacancy moves", "saddles_on_the_way": 2, "at_the_highest": "a rearrangement on the way", "film's_change": {"furthest_move": "O by 2.77 Å", "move_over_0.5_Å": "12 O, 7 Zn, 3 Ga and 1 In", "bonds_broken": "1 In–O, 1 Ga–O and 6 Zn–O", "bonds_made": "2 In–O, 1 Ga–O and 9 Zn–O"}, "saddle": {"its_unstable_mode_moves_most": "O", "moving_O's_metals": "Zn at 1.97 Å (4 O), Zn at 2.01 Å (4 O), In at 2.09 Å (4 O)", "atoms_within_3.5_Å_of_the_moving_O_xyz": "O 0.00 0.00 0.00; Zn 0.81 1.02 1.48; Zn 1.19 -1.61 -0.17; In -1.56 0.56 -1.27; Ga -1.15 -1.04 2.07; O 0.65 -0.75 2.41; O -1.31 -2.40 0.91; Zn 2.20 1.89 -0.56; O -2.06 2.34 -0.48; O 0.88 -2.36 -1.96; O -2.51 -1.28 -1.56; O 0.05 2.79 1.72; O 3.00 -1.27 0.61; Zn -1.05 -2.42 -2.08; O 2.71 1.55 1.29; O -0.90 0.99 -3.21", "imaginary_wavenumber_cm⁻¹": 125}, "end": {"metals_about_the_emptied_site": "GaZn3"}, "end_over_the_start_eV": {"r²SCAN": -0.62, "HSE06": -0.66, "DD-PBE0": -0.67, "HISS": -0.71, "HSE06, relaxed": -0.64}, "barrier_eV": {"r²SCAN": 1.1, "HSE06": 1.11, "DD-PBE0": 1.12, "HISS": 1.18, "HSE06, relaxed": 1.13}, "barrier's_range_across_methods": {"eV": 0.09, "percent_of_their_mean": 8}, "zero-point_change_eV": 0.0, "other_saddles_that_slow_it": [{"over_r²SCAN's_highest_eV": {"r²SCAN": -0.1, "HSE06": -0.13, "DD-PBE0": -0.13, "HISS": -0.12}, "imaginary_wavenumber_cm⁻¹": 72, "zero-point_change_eV": 0.01, "prefactor_THz": {"100 °C": 0.3, "250 °C": 0.32, "400 °C": 0.32}}], "rates": {"100 °C": {"prefactor_THz": 1.1, "log10_of_the_rate_per_second": {"r²SCAN": -2.8, "HSE06": -3.0, "DD-PBE0": -3.1, "HISS": -4.0, "HSE06, relaxed": -3.2}, "range_in_decades": 1.2}, "250 °C": {"prefactor_THz": 1.2, "log10_of_the_rate_per_second": {"r²SCAN": 1.4, "HSE06": 1.3, "DD-PBE0": 1.2, "HISS": 0.6, "HSE06, relaxed": 1.1}, "range_in_decades": 0.8}, "400 °C": {"prefactor_THz": 1.2, "log10_of_the_rate_per_second": {"r²SCAN": 3.7, "HSE06": 3.6, "DD-PBE0": 3.6, "HISS": 3.1, "HSE06, relaxed": 3.5}, "range_in_decades": 0.6}}, "notes": ["Its rates count the other saddle given too, while the barrier and the prefactor beside them are those of r²SCAN's highest alone. A height over it is from single points at both saddles, as the search left them, with spin tested only at a narrow gap. Relaxed HSE06 takes HSE06's."]}]}, {"charge": "0", "start": {"vacant_O_site_in_the_perfect_film": {"its_metals_(and_how_many_O_each_has)": "Ga at 1.84 Å (5 O), Zn at 1.94 Å (4 O), In at 2.26 Å (5 O), Zn at 2.38 Å (5 O)", "Bader_charge_e": -1.29, "electron's_potential_energy_over_the_mean_at_O_eV": 0.02}, "trapped_electrons": {"of_the_highest_filled_level": "Ga with 4 O has 21% (and gains 0.75 e), Zn with 3 O has 17% (and gains 0.38 e)", "closest_of_those_metals": "Ga–Zn at 2.57 Å, against 3.04 in the perfect film"}}, "search": "14 relaxations at neighbouring places, 13 NEBs and 14 saddles", "ionising": "It can give electrons to the conduction band. In r²SCAN the lowest such way found has its top 0.70 eV over the start. That is only an upper bound, and has no rate, since the band lies well over its true edge at this k-point. That way is lower than any hop that was found at this charge, so in r²SCAN it would probably ionise first.", "hops": [{"hop": "the vacancy moves", "saddles_on_the_way": 1, "film's_change": {"furthest_move": "O by 2.83 Å", "move_over_0.5_Å": "1 O", "bonds_broken": "3 Zn–O", "bonds_made": "1 In–O, 1 Ga–O and 1 Zn–O"}, "saddle": {"its_unstable_mode_moves_most": "O", "moving_O's_metals": "Zn at 1.90 Å (4 O), Zn at 2.01 Å (4 O), In at 2.28 Å (5 O)", "atoms_within_3.5_Å_of_the_moving_O_xyz": "O 0.00 0.00 0.00; Zn -0.42 -1.75 -0.61; Zn -0.05 0.61 1.92; In 2.00 0.12 -1.10; Zn -2.36 0.89 -0.18; Zn -0.15 2.60 -0.06; O -1.44 1.83 1.22; O 1.48 2.09 -0.91; O 1.19 -1.79 -1.76; Zn -1.24 0.70 -2.59; Ga 2.11 -1.35 2.02; O -1.01 -2.95 0.84; O -1.25 -0.82 2.91; O -3.15 -0.78 0.48; Ga -2.26 -1.85 1.68", "imaginary_wavenumber_cm⁻¹": 242}, "end": {"trapped_electrons": {"of_the_highest_filled_level": "Zn with 3 O has 15% (and gains 0.45 e), Zn with 3 O has 13% (and gains 0.37 e), Zn with 3 O has 12% (and gains 0.37 e)", "closest_of_those_metals": "Zn–Zn at 2.44 Å, against 2.98 in the perfect film"}, "metals_about_the_emptied_site": "Zn4"}, "end_over_the_start_eV": {"r²SCAN": -0.97, "HSE06": -0.9, "DD-PBE0": -0.9, "HISS": -0.88, "HSE06, relaxed": -0.91}, "barrier_eV": {"r²SCAN": 1.7, "HSE06": 2.0, "DD-PBE0": 2.1, "HISS": 2.41, "HSE06, relaxed": 2.0}, "barrier's_range_across_methods": {"eV": 0.71, "percent_of_their_mean": 35}, "zero-point_change_eV": -0.07, "rates": {"100 °C": {"prefactor_THz": 220.0, "log10_of_the_rate_per_second": {"HSE06": -12.7, "DD-PBE0": -14.0, "HISS": -18.2, "HSE06, relaxed": -12.7}, "range_in_decades": 5.5}, "250 °C": {"prefactor_THz": 170.0, "log10_of_the_rate_per_second": {"HSE06": -5.0, "DD-PBE0": -6.0, "HISS": -8.9, "HSE06, relaxed": -5.1}, "range_in_decades": 3.9}, "400 °C": {"prefactor_THz": 150.0, "log10_of_the_rate_per_second": {"HSE06": -0.8, "DD-PBE0": -1.5, "HISS": -3.8, "HSE06, relaxed": -0.8}, "range_in_decades": 3.0}}, "notes": ["At the saddle, in r²SCAN, the highest filled level lies over the conduction edge or within 0.3 eV of it, so in a larger cell the band may take its electrons.", "At the saddle, in HSE06, DD-PBE0 and HISS, two electrons are unpaired, though the structure was found without spin."]}]}], "note_on_the_runs": "A run of rough relaxations has up to four, with the time of all and the steps of the longest.", "run_times": ["rough r²SCAN relaxations of a search, in our DFT code, 8 runs (155 atoms): 65 to 385 s each on 8 vCPUs (AMD EPYC).", "rough r²SCAN bands, with their saddles and descents, in our DFT code, 64 runs (155 atoms): 99 to 1,289 s each on 8 vCPUs (AMD EPYC, Intel Xeon).", "r²SCAN saddle search and single point, in our DFT code, 5 runs (155 atoms): 273 to 647 s each on 8 vCPUs (AMD EPYC, Intel Xeon).", "single points in HSE06, DD-PBE0, HISS, with the search for lower states, in our DFT code, 8 runs (155 atoms): 39 to 314 s each on one H200.", "HSE06 saddle search and single point, in our DFT code, 4 runs (155 atoms): 27 to 37 s each on one H200.", "r²SCAN relaxation and single point, in our DFT code, 4 runs (155 atoms): 241 to 344 s each on 8 vCPUs (AMD EPYC).", "HSE06 relaxation and single point, in our DFT code, 4 runs (155 atoms): 19 to 27 s each on one H200.", "the whole cell's rough r²SCAN force constants, by finite differences, in our DFT code, 6 runs (155 atoms): 136 to 197 s each on one H200.", "the whole cell's rough r²SCAN force constants, by finite differences, in our DFT code (155 atoms): 158 s on one H100.", "single points in r²SCAN, HSE06, DD-PBE0, HISS, with the search for lower states, in our DFT code, 2 runs (155 atoms): 39 to 49 s each on one H100."]}